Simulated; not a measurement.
{"formula": "Al2SbTe4", "space_group": "P4/nnc", "property": "band gap", "method": {"name": "HSE06, without phonons or spin–orbit coupling, but for the values that name the coupling", "program": "dft", "known_error": "In our tests on 150 semiconductors to which it gave 1 to 4 eV, HSE06 missed the measured gap by 0.3 eV on average, and was up to about 1 eV too narrow in ionic ones."}, "notes": ["HSE06's band edges were sought on its k-mesh, at points where the ground state's bands lie at or near their edges, and where its own levels pointed to a narrower gap. So a place that symmetry doesn't fix is usually taken from those bands, and is only rough.", "The change that spin–orbit coupling makes to the gap is from HSE06 made self-consistent with it.", "HSE06's band edges weren't searched for again with the coupling, so its gap with that may really be narrower.", "In our tests on 16 gaps under 4 eV, HSE06 with the coupling was 0.2 eV narrower than measured on average, and it can be 1 eV narrower in an ionic crystal.", "Coordinates of k are in the reciprocal axes of the conventional cell."], "caution": "The crystal's structure or ground state is in some doubt; see the notes after the results.", "values": {"band_gap_eV": 1.92, "gap_type": "indirect", "valence_top_at": "M", "conduction_bottom_at": "near k = (0.18, 0.18, 0)", "least_direct_gap_eV": 2.07, "least_direct_gap_at": "near k = (0.2, 0.2, 0)", "band_gap_with_spin_orbit_eV": 1.72, "least_direct_gap_with_spin_orbit_eV": 1.89}, "structure": {"origin_choice": 2, "cell": {"a": 8.251, "c": 13.452}, "sites": [["Al", "4c", 0.25, 0.75, 0.75], ["Al", "4d", 0.25, 0.75, 0], ["Sb", "4e", 0.25, 0.25, 0.1367], ["Te", "16k", 0.0709, 0.5815, 0.1259]], "relaxed_in": "r²SCAN+rVV10", "starting_structure": "a guess, made by putting other elements into another crystal's structure, and relaxing or resizing it with learned potentials"}, "ground_state": {"method": "r²SCAN+rVV10", "program": "dft", "energy_above_hull_meV_per_atom": 0, "band_gap_eV": 1.62, "band_gap_with_spin_orbit_eV": 1.44, "magnetic_order": "none"}, "notes_on_the_results": {"notes": ["The remaining notes are on the crystal's structure and ground state.", "The ground state's band edges weren't searched for again with spin–orbit coupling, so its gap with that may be too wide."]}, "run_times": {"this_property": ["HSE06 single point with band energies, 2 runs (28 atoms): 22 s (4 k-points, bands at 2 k-points) and 35 s (8 k-points, bands at 5 k-points) on 32 vCPUs (AMD EPYC).", "HSE06+SOC single point with band energies (28 atoms, 4 k-points, bands at 2 k-points): 87 s on 32 vCPUs (AMD EPYC).", "Together these used 77 vCPU-minutes."]}}